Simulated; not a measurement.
{"material": "P4/nmm WO₃(001) on P-3m1 La₂O₃(01-11)", "family": "junctions of semiconductors and insulators", "design": {"substrate": "La2O3", "film": "WO3", "fit": 1}, "method": "One abrupt interface between two stoichiometric slabs in vacuum, at 0 K, with the film strained to the substrate. Indices are on the axes of each space group's standard setting. Each crystal was relaxed beforehand in r²SCAN+rVV10 in VASP. The learned potential PET-MAD ranked its faces and endings, and with D3 chose the arrangement, and but for magnetic metals and some other magnets set the film's thinning and inner displacements and each slab's far face, which DFT holds as they are. r²SCAN+rVV10 in our DFT code (PAW, 480 eV, dipole correction) relaxed up to 6 Å on each side of the interface, and the same atoms of each slab alone, for up to three pairs of endings. The values are those of the pair with the highest work of separation less the cost of its two cuts, which is the potential's less what the bare slabs gain in DFT. Band edges are those of the unstrained bulk crystals in HSE06, plus any spin–orbit shift from r²SCAN in VASP, lined up by the atoms' potentials in each slab's middle, and followed to the interface along any field there.", "check_against_measurements": {"summary": "The valence offsets were compared with published measurements on 103 pairs, whatever face was measured, and the conduction offsets on 40, many of them derived from measured gaps. They were 0.91 and 0.93 eV off (root mean square). Half of the valence offsets were within 0.38 eV, but 19 missed by over 1 eV, and the worst by 3.9 eV. Sorted afterwards, those with a face that is said to be made neutral by a partly filled plane, or with a warning of a field, did no better than predicting no change, and those with a gap of over 6 eV were about 1.2 eV off. The work and the dipole are unchecked. About a fifth of the library was added after this comparison: most of its magnets, ordered alloys and semimetals, every crystal of over 24 atoms, and those with Pr, Nd or a noble gas.", "properties": {"valence offset": {"bar": "missed, with a mean error in a change of 0.92 eV, against a bar of 0.35 and 1.76 for predicting no change", "least_change_taken_as_resolved": "0.95 eV"}, "conduction offset": {"bar": "missed, with a mean error in a change of 0.70 eV, against a bar of 0.35 and 1.42 for predicting no change", "least_change_taken_as_resolved": "0.95 eV"}}}, "warnings": ["Nothing tests how far the two crystals would react in time, or whether this interface could be grown. Other faces, endings or oxygen contents can give very different values."], "caution": "Some of these results are doubtful; see the notes after them.", "substrate": {"formula": "La2O3", "space_group": "P-3m1", "lattice_lengths_A": [3.924, 3.924, 6.077], "face": "(01-11)", "cells_in_the_ending": 1, "outer_planes_before_relaxing": "O, LaO at 0.8 Å, La at 1.2 Å, O at 1.9 Å", "on_the_relaxed_bare_face": "each element's outermost atom lies at a depth of 0.0 Å for O and 0.6 Å for La", "hse06_gap_eV": 5.27, "r2scan_rvv10_gap_without_spin_orbit_coupling_eV": 4.18, "spin_orbit_coupling_included": true, "bare_ionisation_energy_eV": 5.92, "bare_electron_affinity_eV": 0.65}, "film": {"formula": "WO3", "space_group": "P4/nmm", "lattice_lengths_A": [5.302, 5.302, 3.92], "face": "(001)", "cells_in_the_ending": 1, "outer_planes_before_relaxing": "O, WO₄ at 2.0 Å, W at 2.3 Å (the cut goes through a plane of O₂, and leaves it partly filled, with O)", "on_the_relaxed_bare_face": "each element's outermost atom lies at a depth of 0.0 Å for O and 1.7 Å for W", "note": "The lattice lengths are the unstrained crystal's, and the bare levels the strained film's.", "hse06_gap_eV": 1.66, "r2scan_rvv10_gap_without_spin_orbit_coupling_eV": 0.94, "spin_orbit_coupling_included": true, "bare_ionisation_energy_eV": 8.69, "bare_electron_affinity_eV": 7.03}, "fit": "3 cells of WO₃(001) on 3 of La₂O₃(01-11), with [110] along [1-213], in 82.0 Å² and 249 atoms; the film is strained by +1.5% and −4.2% in the plane and +0.4% along its normal", "values": {"valence_offset_eV": -1.73, "conduction_offset_eV": -5.34, "work_of_separation_J_per_m2": 0.36, "shortest_distance_across_A": 2.49, "interface_dipole_eV": 1.04, "alignment": "a broken gap (type III), with the lower conduction edge in WO₃ and the higher valence edge in La₂O₃"}, "standard_errors": {"valence_offset_eV": 0.2, "conduction_offset_eV": 0.2, "interface_dipole_eV": 0.2}, "definitions": {"valence_offset_eV": "The film's valence edge less the substrate's.", "conduction_offset_eV": "The film's conduction edge less the substrate's.", "work_of_separation_J_per_m2": "The energy to part the interface into two relaxed slabs, with the film still strained.", "shortest_distance_across_A": "The shortest distance between an atom of the substrate and one of the film.", "interface_dipole_eV": "How far joining raises the film's levels against the substrate's, from where a common vacuum level puts them.", "standard_errors": "Rough allowances for tied endings, a field in a slab, charge in r²SCAN's bands or a semimetal's gap on the k-mesh. They aren't statistical, and leave out the method's own error."}, "search": ["the learned potential PET-MAD, with D3's dispersion, relaxed 32 placings, and has a work of separation of 0.71 J/m² for this one", "La₂O₃ ends, before relaxing and in one cell of its face, in O, LaO at 0.8 Å, La at 1.2 Å, O at 1.9 Å", "WO₃ ends, before relaxing and in one cell of its face, in O, WO₄ at 2.0 Å, W at 2.3 Å (the cut goes through a plane of O₂, and leaves it partly filled, with O)"], "other_endings": [], "bonding": "shortest distance across 2.49 Å (O–La, the film's atom first); contacts within 1.17 times their covalent radii and 0.7 Å of both atoms' shortest: O–La 4.9 per nm² at 2.49–2.97 Å", "structure": {"cell_A": [[-1.962, 6.963, 0.0], [-11.772, 0.0, 0.0], [0.0, 0.0, 60.48]], "symbols": "O La O La O O La O La O O La O La O O La O La O O La O La O O La O La O O La O La O O La O La O O La O La O O La O La O O La O La O O La O La O O La O La O O La O La O O La O La O O La O La O O La O La O O La O La O O La O La O O La O La O O La O La O O W O O O O W O O W O O O O W O O W O O O O W O O W O O O O W O O W O O O O W O O W O O O O W O O W O O O O W O O W O O O O W O O W O O O O W O O W O O O O W O O W O O O O W O O W O O O O W O O W O O O O W O O W O O O O W O O W O O O O W O O W O O O O W O O W O O O O W O O W O O O O W O", "substrate_atoms": 105, "positions_from_the_learned_potential_A": [[-5.89, 5.97, 7.82], [-3.93, 4.84, 8.41], [-5.88, 2.83, 8.83], [-3.93, 1.05, 8.97], [-7.85, 6.9, 9.61], [-3.92, 4.35, 10.68], [-5.89, 3.18, 11.3], [-3.93, 1.31, 11.51], [-3.92, 6.43, 11.89], [-5.88, 5.31, 12.53], [-5.89, 2.65, 13.63], [-3.92, 1.53, 14.3], [-3.92, 6.63, 14.56], [-5.89, 4.78, 14.82], [-3.92, 3.65, 15.49], [-3.92, 0.99, 16.59], [-3.92, 6.83, 17.26], [-5.89, 4.98, 17.52], [-3.92, 3.12, 17.78], [-5.89, 1.99, 18.45], [-3.92, 6.3, 19.56], [-5.89, 5.17, 20.23], [-3.92, 3.32, 20.49], [-5.89, 1.46, 20.75], [-3.92, 0.34, 21.42], [-5.89, 4.63, 22.46], [-3.92, 3.52, 23.16], [-5.88, 1.69, 23.46], [-5.9, 6.79, 23.75], [-3.94, 5.61, 24.3], [-3.92, 3.07, 25.42], [-5.84, 1.95, 26.17], [-7.71, 0.09, 26.18], [-3.93, 5.22, 26.59], [-5.86, 4.03, 27.14], [-1.96, 5.97, 7.82], [-11.78, 4.84, 8.41], [-1.96, 2.83, 8.83], [-11.77, 1.05, 8.97], [-3.92, 6.9, 9.61], [-11.77, 4.35, 10.68], [-1.96, 3.18, 11.3], [-11.77, 1.31, 11.51], [-11.77, 6.43, 11.89], [-1.96, 5.31, 12.53], [-1.96, 2.65, 13.63], [-11.77, 1.53, 14.3], [-11.77, 6.63, 14.56], [-1.96, 4.78, 14.82], [-11.77, 3.65, 15.49], [-11.77, 0.99, 16.59], [-11.77, 6.83, 17.26], [-1.96, 4.98, 17.52], [-11.77, 3.12, 17.78], [-1.96, 1.99, 18.45], [-11.77, 6.3, 19.56], [-1.96, 5.17, 20.23], [-11.77, 3.32, 20.49], [-1.96, 1.46, 20.75], [-11.77, 0.34, 21.42], [-1.95, 4.67, 22.48], [-11.77, 3.55, 23.21], [-1.94, 1.74, 23.43], [-1.98, 6.82, 23.76], [-11.77, 5.69, 24.41], [-11.7, 3.08, 25.46], [-1.96, 2.04, 26.18], [-3.91, 0.19, 26.12], [-11.67, 5.2, 26.7], [-1.89, 4.25, 27.06], [-9.81, 5.97, 7.82], [-7.85, 4.84, 8.41], [-9.81, 2.83, 8.83], [-7.85, 1.05, 8.97], [-11.77, 6.9, 9.61], [-7.85, 4.35, 10.68], [-9.81, 3.18, 11.3], [-7.85, 1.31, 11.51], [-7.85, 6.43, 11.89], [-9.81, 5.31, 12.53], [-9.81, 2.65, 13.63], [-7.85, 1.53, 14.3], [-7.85, 6.63, 14.56], [-9.81, 4.78, 14.82], [-7.85, 3.65, 15.49], [-7.85, 0.99, 16.59], [-7.85, 6.83, 17.26], [-9.81, 4.98, 17.52], [-7.85, 3.12, 17.78], [-9.81, 1.99, 18.45], [-7.85, 6.3, 19.56], [-9.81, 5.17, 20.23], [-7.85, 3.32, 20.49], [-9.81, 1.46, 20.75], [-7.85, 0.34, 21.42], [-9.82, 4.67, 22.49], [-7.86, 3.5, 23.18], [-9.82, 1.72, 23.41], [-9.79, 6.81, 23.77], [-7.84, 5.58, 24.31], [-7.88, 2.97, 25.45], [-9.85, 1.94, 26.21], [-0.26, 0.3, 26.11], [-7.85, 5.11, 26.64], [-9.82, 3.94, 27.3], [-4.0, 6.25, 52.66], [-3.91, 6.28, 50.97], [-7.92, 6.81, 50.71], [-5.79, 5.38, 50.62], [-2.87, 0.95, 50.7], [-4.89, 2.41, 50.71], [-7.52, 5.07, 50.23], [-3.99, 6.25, 48.64], [-7.59, 5.06, 48.51], [-3.88, 6.3, 46.89], [-7.91, 6.87, 46.6], [-5.74, 5.41, 46.58], [-2.88, 0.91, 46.6], [-4.9, 2.42, 46.65], [-7.47, 5.09, 46.33], [-3.98, 6.25, 44.7], [-7.57, 5.06, 44.58], [-3.88, 6.3, 42.95], [-7.91, 6.87, 42.67], [-5.74, 5.41, 42.65], [-2.88, 0.91, 42.66], [-4.9, 2.42, 42.71], [-7.47, 5.09, 42.4], [-3.98, 6.25, 40.77], [-7.57, 5.06, 40.64], [-3.88, 6.3, 39.02], [-7.91, 6.87, 38.73], [-5.74, 5.41, 38.71], [-2.88, 0.91, 38.72], [-4.9, 2.42, 38.77], [-7.47, 5.09, 38.46], [-3.98, 6.25, 36.83], [-7.57, 5.06, 36.71], [-3.88, 6.3, 35.08], [-7.91, 6.87, 34.8], [-5.74, 5.41, 34.78], [-2.88, 0.91, 34.79], [-4.9, 2.42, 34.84], [-7.47, 5.07, 34.56], [-3.74, 6.04, 32.79], [-7.52, 4.94, 32.78], [-3.86, 6.2, 31.09], [-8.0, 6.88, 31.24], [-5.69, 5.55, 30.86], [-2.57, 0.91, 30.84], [-4.86, 2.22, 30.73], [-7.49, 5.09, 30.67], [-7.74, 5.64, 29.05], [-6.62, 1.61, 52.66], [-6.52, 1.63, 50.97], [-10.54, 2.17, 50.71], [-8.41, 0.74, 50.62], [-7.45, 3.27, 50.7], [-9.46, 4.73, 50.71], [-10.14, 0.43, 50.23], [-6.6, 1.61, 48.64], [-10.21, 0.41, 48.51], [-6.5, 1.66, 46.89], [-10.53, 2.22, 46.6], [-8.35, 0.76, 46.58], [-7.46, 3.23, 46.6], [-9.48, 4.74, 46.65], [-10.08, 0.44, 46.33], [-6.6, 1.6, 44.7], [-10.19, 0.41, 44.58], [-6.5, 1.66, 42.95], [-10.53, 2.22, 42.67], [-8.35, 0.76, 42.65], [-7.46, 3.23, 42.66], [-9.48, 4.74, 42.71], [-10.08, 0.44, 42.4], [-6.6, 1.6, 40.77], [-10.19, 0.41, 40.64], [-6.5, 1.66, 39.02], [-10.53, 2.22, 38.73], [-8.35, 0.76, 38.71], [-7.46, 3.23, 38.72], [-9.48, 4.74, 38.77], [-10.08, 0.44, 38.46], [-6.6, 1.6, 36.83], [-10.19, 0.41, 36.71], [-6.5, 1.66, 35.08], [-10.53, 2.22, 34.8], [-8.35, 0.76, 34.78], [-7.46, 3.23, 34.79], [-9.48, 4.74, 34.84], [-10.07, 0.44, 34.44], [-6.71, 1.92, 32.87], [-10.15, 0.4, 32.69], [-6.56, 1.64, 31.18], [-10.64, 2.2, 30.55], [-8.33, 0.94, 30.63], [-7.18, 3.27, 30.39], [-9.41, 4.51, 30.94], [-10.1, 0.43, 30.25], [-10.08, 0.5, 28.53], [-11.2, 3.93, 52.66], [-11.1, 3.96, 50.97], [-3.34, 4.49, 50.71], [-1.21, 3.06, 50.62], [-12.03, 5.59, 50.7], [-0.31, 0.09, 50.71], [-2.94, 2.75, 50.23], [-11.18, 3.93, 48.64], [-3.01, 2.74, 48.51], [-11.07, 3.98, 46.89], [-3.34, 4.55, 46.6], [-1.16, 3.08, 46.58], [-12.03, 5.55, 46.6], [-0.32, 0.1, 46.65], [-2.89, 2.77, 46.33], [-11.18, 3.92, 44.7], [-2.99, 2.74, 44.58], [-11.07, 3.98, 42.95], [-3.34, 4.55, 42.67], [-1.16, 3.08, 42.65], [-12.03, 5.55, 42.66], [-0.32, 0.1, 42.71], [-2.89, 2.77, 42.4], [-11.18, 3.92, 40.77], [-2.99, 2.74, 40.64], [-11.07, 3.98, 39.02], [-3.34, 4.55, 38.73], [-1.16, 3.08, 38.71], [-12.03, 5.55, 38.72], [-0.32, 0.1, 38.77], [-2.89, 2.77, 38.46], [-11.18, 3.92, 36.83], [-2.99, 2.74, 36.71], [-11.07, 3.98, 35.08], [-3.34, 4.55, 34.8], [-1.16, 3.08, 34.78], [-12.03, 5.55, 34.79], [-0.32, 0.1, 34.84], [-2.88, 2.78, 34.44], [-11.34, 3.92, 32.78], [-2.99, 2.84, 32.69], [-11.13, 3.91, 31.07], [-3.47, 4.55, 30.24], [-1.2, 3.24, 30.56], [-11.69, 5.53, 30.34], [-2.16, 6.82, 30.58], [-2.96, 2.72, 30.32], [-3.02, 2.32, 28.65]], "relaxed_positions_A": [[-5.89, 5.97, 7.82], [-3.93, 4.84, 8.41], [-5.88, 2.83, 8.83], [-3.93, 1.05, 8.97], [-7.85, 6.9, 9.61], [-3.92, 4.35, 10.68], [-5.89, 3.18, 11.3], [-3.93, 1.31, 11.51], [-3.92, 6.43, 11.89], [-5.88, 5.31, 12.53], [-5.89, 2.65, 13.63], [-3.92, 1.53, 14.3], [-3.92, 6.63, 14.56], [-5.89, 4.78, 14.82], [-3.92, 3.65, 15.49], [-3.92, 0.99, 16.59], [-3.92, 6.83, 17.26], [-5.89, 4.98, 17.52], [-3.92, 3.12, 17.78], [-5.89, 1.99, 18.45], [-3.92, 6.3, 19.56], [-5.89, 5.17, 20.23], [-3.92, 3.32, 20.49], [-5.89, 1.46, 20.75], [-3.92, 0.34, 21.42], [-5.89, 4.58, 22.5], [-3.92, 3.48, 23.18], [-5.89, 1.64, 23.58], [-5.89, 6.73, 23.74], [-3.94, 5.56, 24.36], [-3.92, 2.99, 25.48], [-5.87, 1.86, 26.13], [-7.77, 0.01, 26.25], [-3.96, 5.11, 26.64], [-5.89, 3.9, 27.22], [-1.96, 5.97, 7.82], [-11.78, 4.84, 8.41], [-1.96, 2.83, 8.83], [-11.77, 1.05, 8.97], [-3.92, 6.9, 9.61], [-11.77, 4.35, 10.68], [-1.96, 3.18, 11.3], [-11.77, 1.31, 11.51], [-11.77, 6.43, 11.89], [-1.96, 5.31, 12.53], [-1.96, 2.65, 13.63], [-11.77, 1.53, 14.3], [-11.77, 6.63, 14.56], [-1.96, 4.78, 14.82], [-11.77, 3.65, 15.49], [-11.77, 0.99, 16.59], [-11.77, 6.83, 17.26], [-1.96, 4.98, 17.52], [-11.77, 3.12, 17.78], [-1.96, 1.99, 18.45], [-11.77, 6.3, 19.56], [-1.96, 5.17, 20.23], [-11.77, 3.32, 20.49], [-1.96, 1.46, 20.75], [-11.77, 0.34, 21.42], [-1.95, 4.61, 22.52], [-11.77, 3.5, 23.22], [-1.95, 1.66, 23.55], [-1.97, 6.76, 23.75], [-11.78, 5.61, 24.45], [-11.72, 3.01, 25.52], [-1.96, 1.94, 26.19], [-3.9, 0.08, 26.21], [-11.7, 5.11, 26.73], [-1.92, 4.13, 27.18], [-9.81, 5.97, 7.82], [-7.85, 4.84, 8.41], [-9.81, 2.83, 8.83], [-7.85, 1.05, 8.97], [-11.77, 6.9, 9.61], [-7.85, 4.35, 10.68], [-9.81, 3.18, 11.3], [-7.85, 1.31, 11.51], [-7.85, 6.43, 11.89], [-9.81, 5.31, 12.53], [-9.81, 2.65, 13.63], [-7.85, 1.53, 14.3], [-7.85, 6.63, 14.56], [-9.81, 4.78, 14.82], [-7.85, 3.65, 15.49], [-7.85, 0.99, 16.59], [-7.85, 6.83, 17.26], [-9.81, 4.98, 17.52], [-7.85, 3.12, 17.78], [-9.81, 1.99, 18.45], [-7.85, 6.3, 19.56], [-9.81, 5.17, 20.23], [-7.85, 3.32, 20.49], [-9.81, 1.46, 20.75], [-7.85, 0.34, 21.42], [-9.83, 4.61, 22.52], [-7.87, 3.47, 23.18], [-9.84, 1.63, 23.51], [-9.82, 6.75, 23.75], [-7.85, 5.55, 24.34], [-7.91, 2.91, 25.48], [-9.86, 1.84, 26.25], [-0.18, 0.19, 26.22], [-7.89, 5.01, 26.63], [-9.84, 3.86, 27.41], [-3.89, 6.14, 52.72], [-3.79, 6.17, 51.04], [-7.8, 6.71, 50.77], [-5.68, 5.28, 50.68], [-2.76, 0.85, 50.76], [-4.77, 2.3, 50.77], [-7.4, 4.96, 50.29], [-3.87, 6.15, 48.7], [-7.48, 4.95, 48.57], [-3.76, 6.2, 46.95], [-7.8, 6.76, 46.67], [-5.62, 5.3, 46.64], [-2.76, 0.8, 46.66], [-4.79, 2.31, 46.71], [-7.35, 4.98, 46.39], [-3.87, 6.14, 44.77], [-7.46, 4.95, 44.64], [-3.76, 6.2, 43.01], [-7.8, 6.76, 42.73], [-5.62, 5.3, 42.71], [-2.76, 0.8, 42.72], [-4.79, 2.31, 42.77], [-7.35, 4.98, 42.46], [-3.87, 6.14, 40.83], [-7.46, 4.95, 40.7], [-3.76, 6.2, 39.08], [-7.8, 6.76, 38.79], [-5.62, 5.3, 38.77], [-2.76, 0.8, 38.79], [-4.79, 2.31, 38.83], [-7.35, 4.98, 38.52], [-3.87, 6.14, 36.89], [-7.46, 4.95, 36.77], [-3.76, 6.2, 35.14], [-7.8, 6.76, 34.86], [-5.62, 5.3, 34.84], [-2.76, 0.8, 34.85], [-4.79, 2.31, 34.9], [-7.35, 4.96, 34.59], [-3.71, 6.0, 32.95], [-7.42, 4.85, 32.85], [-3.77, 6.11, 31.23], [-7.77, 6.8, 31.25], [-5.56, 5.35, 30.92], [-2.57, 0.77, 30.94], [-4.77, 2.22, 30.85], [-7.39, 4.98, 30.68], [-7.59, 5.49, 29.06], [-6.5, 1.5, 52.72], [-6.41, 1.53, 51.04], [-10.42, 2.07, 50.77], [-8.29, 0.64, 50.68], [-7.34, 3.17, 50.76], [-9.35, 4.62, 50.77], [-10.02, 0.32, 50.29], [-6.49, 1.51, 48.7], [-10.09, 0.31, 48.57], [-6.38, 1.55, 46.95], [-10.42, 2.12, 46.67], [-8.24, 0.66, 46.64], [-7.34, 3.13, 46.66], [-9.37, 4.64, 46.71], [-9.97, 0.34, 46.39], [-6.48, 1.5, 44.77], [-10.07, 0.31, 44.64], [-6.38, 1.55, 43.01], [-10.42, 2.12, 42.73], [-8.24, 0.66, 42.71], [-7.34, 3.13, 42.72], [-9.37, 4.64, 42.77], [-9.97, 0.34, 42.46], [-6.48, 1.5, 40.83], [-10.07, 0.31, 40.7], [-6.38, 1.55, 39.08], [-10.42, 2.12, 38.79], [-8.24, 0.66, 38.77], [-7.34, 3.13, 38.79], [-9.37, 4.64, 38.83], [-9.97, 0.34, 38.52], [-6.48, 1.5, 36.89], [-10.07, 0.31, 36.77], [-6.38, 1.55, 35.14], [-10.42, 2.12, 34.86], [-8.24, 0.66, 34.84], [-7.34, 3.13, 34.85], [-9.37, 4.64, 34.9], [-9.97, 0.33, 34.53], [-6.59, 1.74, 32.97], [-10.04, 0.3, 32.79], [-6.45, 1.53, 31.26], [-10.41, 2.13, 30.72], [-8.18, 0.73, 30.73], [-7.16, 3.13, 30.51], [-9.32, 4.52, 31.01], [-9.99, 0.32, 30.4], [-10.01, 0.38, 28.69], [-11.08, 3.82, 52.72], [-10.99, 3.85, 51.04], [-3.23, 4.39, 50.77], [-1.1, 2.96, 50.68], [-11.92, 5.49, 50.76], [-0.19, -0.02, 50.77], [-2.83, 2.64, 50.29], [-11.07, 3.83, 48.7], [-2.9, 2.63, 48.57], [-10.96, 3.87, 46.95], [-3.22, 4.44, 46.67], [-1.04, 2.98, 46.64], [-11.92, 5.45, 46.66], [-0.21, -0.01, 46.71], [-2.77, 2.66, 46.39], [-11.06, 3.82, 44.77], [-2.88, 2.63, 44.64], [-10.96, 3.87, 43.01], [-3.22, 4.44, 42.73], [-1.04, 2.98, 42.71], [-11.92, 5.45, 42.72], [-0.21, -0.01, 42.77], [-2.77, 2.66, 42.46], [-11.06, 3.82, 40.83], [-2.88, 2.63, 40.7], [-10.96, 3.87, 39.08], [-3.22, 4.44, 38.79], [-1.04, 2.98, 38.77], [-11.92, 5.45, 38.79], [-0.21, -0.01, 38.83], [-2.77, 2.66, 38.52], [-11.06, 3.82, 36.89], [-2.88, 2.63, 36.77], [-10.96, 3.87, 35.14], [-3.22, 4.44, 34.86], [-1.04, 2.98, 34.84], [-11.92, 5.45, 34.85], [-0.21, -0.01, 34.9], [-2.77, 2.67, 34.54], [-11.14, 3.82, 32.94], [-2.88, 2.71, 32.8], [-11.01, 3.81, 31.21], [-3.25, 4.47, 30.44], [-1.04, 3.05, 30.76], [-11.7, 5.41, 30.56], [-2.09, 6.83, 30.78], [-2.85, 2.63, 30.47], [-2.89, 2.27, 28.8]], "largest_force_eV_per_A": 0.044}, "notes_on_the_results": {"warnings": ["In the slab of WO₃, the elements' potentials have shifted from the bulk's by amounts that differ by 0.30 eV, and their mean places its edges.", "WO₃'s bare levels, and so the dipole, are those of its partly filled plane, and may be far from a real surface's. So may the line-up, where the crystals hardly bond.", "In r²SCAN's narrower gaps the two crystals' bands overlap, so charge that passes between them may make the offsets too small.", "In the joined cell, through much of the slab of WO₃, some distances between neighbours have changed by about 0.4 Å beyond any strain, so it may no longer have the structure that is named."]}, "run_times": ["structure search with the learned potential PET-MAD and D3 (249 atoms): 976 s on 16 vCPUs (AMD EPYC).", "r²SCAN+rVV10 potentials and edges of a bulk crystal in our DFT code, 2 runs (5 to 8 atoms): 6 to 8 s each on 16 vCPUs (AMD EPYC, Intel Xeon).", "HSE06 band edges of a bulk crystal in our DFT code, 2 runs (5 to 8 atoms): 5 to 7 s each on 16 vCPUs (AMD EPYC).", "r²SCAN+rVV10 relaxation of a slab in our DFT code, 4 runs (105 to 249 atoms): 137 to 3,791 s each on 16 vCPUs (Intel Xeon).", "r²SCAN+rVV10 single point of a slab in our DFT code, 3 runs (105 to 249 atoms): 37 to 930 s each on 16 vCPUs (AMD EPYC, Intel Xeon)."]}